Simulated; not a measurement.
{"material": "P6₃/mmc Sr(0001) on Fd-3m Si(111)", "family": "metals on semiconductors and insulators", "design": {"substrate": "Si", "film": "Sr", "fit": 1}, "method": "One abrupt interface between two stoichiometric slabs in vacuum, at 0 K, with the film strained to the substrate. Indices are on the axes of each space group's standard setting. Each crystal was relaxed beforehand in r²SCAN+rVV10 in VASP. The learned potential PET-MAD ranked its faces and endings, and with D3 chose the arrangement, and but for magnetic metals and some other magnets set the film's thinning and inner displacements and each slab's far face, which DFT holds as they are. r²SCAN+rVV10 in our DFT code (PAW, 480 eV, dipole correction) relaxed up to 6 Å on each side of the interface, and the same atoms of each slab alone, for up to three pairs of endings. The values are those of the pair with the highest work of separation less the cost of its two cuts, which is the potential's less what the bare slabs gain in DFT. Band edges are those of the unstrained bulk crystals in HSE06, plus any spin–orbit shift from r²SCAN in VASP, lined up by the atoms' potentials in each slab's middle, and followed to the interface along any field there.", "check_against_measurements": {"summary": "The barriers were compared with published measurements on 249 pairs, whatever face was measured and with a pair's two barriers related by its measured gap, and were 0.45 eV off for electrons and 0.53 for holes (root mean square), with the largest misses on wide gaps. Their differences between two substrates under one metal beat predicting none, though for electrons only narrowly without the gaps of over 5 eV, but those between two metals on one substrate didn't: they were 0.44 eV off against 0.38, though 70% of those measured at 0.2 eV or more had the right sign. The works were compared with those of 62 pairs, mostly from liquid drops on ceramics or glass and then raised by 28% (the median by which the solid metals' calculated surface energies exceed their liquids' measured surface tensions), and were 0.76 J/m² too high on average, most of all on nitrides, SiC and diamond, and their differences were worse than predicting none (1.04 against 0.54 J/m²). The dipole is unchecked. Where two metals' barriers were calculated to differ by 0.65 eV or more, the measured difference was typically a third of that, so a ranking of metals is the calculation's, and may not hold in real contacts. The 25 electron barriers that were calculated at 0.6 eV or less, with 1.5 eV or more for holes, were 0.5 eV too low on average. About a fifth of the library was added after this comparison: most of its magnets, ordered alloys and semimetals, every crystal of over 24 atoms, and those with Pr, Nd or a noble gas. Eleven electron barriers with those metals, seven of them Cr's, were then 0.77 eV off, or 0.43 without Cr on BN, which was 2.2 eV too low. Three more were stopped unfinished.", "properties": {"electron barrier": {"bar": "missed, with an error in a change of substrate of 0.63 eV, against a bar of 0.40 and 1.31 for predicting no change", "least_change_taken_as_resolved": "0.65 eV"}, "hole barrier": {"bar": "missed, with an error in a change of substrate of 0.80 eV, against a bar of 0.40 and 1.71 for predicting no change", "least_change_taken_as_resolved": "0.8 eV"}}, "failed": {"a barrier's change between two metals on one substrate": "an error of 0.44 eV, against a bar of 0.40 and 0.38 for predicting no change", "work of separation": "an error in a change of 1.04 J/m², against a bar of 0.45 and 0.54 for predicting no change"}}, "warnings": ["Nothing tests how far the two crystals would react in time, or whether this interface could be grown. Other faces, endings or oxygen contents can give very different values."], "caution": "Some of these results are doubtful; see the notes after them.", "substrate": {"formula": "Si", "space_group": "Fd-3m", "lattice_lengths_A": [5.431, 5.431, 5.431], "face": "(111)", "cells_in_the_ending": 1, "outer_planes_before_relaxing": "Si, Si at 0.8 Å", "hse06_gap_eV": 1.12, "r2scan_rvv10_gap_without_spin_orbit_coupling_eV": 0.72, "spin_orbit_coupling_included": false}, "film": {"formula": "Sr", "space_group": "P6_3/mmc", "lattice_lengths_A": [4.275, 4.275, 7.102], "face": "(0001)", "cells_in_the_ending": 1, "outer_planes_before_relaxing": "Sr, Sr at 3.6 Å", "note": "The lattice lengths are the unstrained crystal's, and the bare levels the strained film's.", "bare_work_function_eV": 2.73}, "fit": "7 cells of Sr(0001) on 9 of Si(111), with [41-50] along [10-1], in 114.9 Å² and 181 atoms; the film is strained by +1.8% and +1.8% in the plane and −0.7% along its normal", "values": {"electron_barrier_eV": 0.53, "hole_barrier_eV": 0.59, "shortest_distance_across_A": 3.01}, "standard_errors": {}, "definitions": {"electron_barrier_eV": "The substrate's conduction edge less the Fermi level.", "hole_barrier_eV": "The Fermi level less the substrate's valence edge.", "shortest_distance_across_A": "The shortest distance between an atom of the substrate and one of the film."}, "search": ["the learned potential PET-MAD, with D3's dispersion, relaxed 32 placings, and has a work of separation of 2.29 J/m² for this one", "Si ends, before relaxing and in one cell of its face, in Si, Si at 0.8 Å", "Sr ends, before relaxing and in one cell of its face, in Sr, Sr at 3.6 Å", "the far face of Si, away from the interface, is capped with hydrogen, which the count of atoms includes"], "bonding": "shortest distance across 3.01 Å (Sr–Si, the film's atom first); contacts within 1.17 times their covalent radii and 0.7 Å of both atoms' shortest: Sr–Si 19.1 per nm² at 3.01–3.23 Å", "structure": {"cell_A": [[11.521, 0.0, 0.0], [-5.76, 9.977, 0.0], [0.0, 0.0, 50.4]], "symbols": "Si Si Si Si Si Si Si Si Si Si Si Si Si Si Si Si H Si Si Si Si Si Si Si Si Si Si Si Si Si Si Si Si H Si Si Si Si Si Si Si Si Si Si Si Si Si Si Si Si H Si Si Si Si Si Si Si Si Si Si Si Si Si Si Si Si H Si Si Si Si Si Si Si Si Si Si Si Si Si Si Si Si H Si Si Si Si Si Si Si Si Si Si Si Si Si Si Si Si H Si Si Si Si Si Si Si Si Si Si Si Si Si Si Si Si H Si Si Si Si Si Si Si Si Si Si Si Si Si Si Si Si H Si Si Si Si Si Si Si Si Si Si Si Si Si Si Si Si H Sr Sr Sr Sr Sr Sr Sr Sr Sr Sr Sr Sr Sr Sr Sr Sr Sr Sr Sr Sr Sr Sr Sr Sr Sr Sr Sr Sr", "substrate_atoms": 153, "positions_from_the_learned_potential_A": [[0.01, 0.0, 8.22], [1.93, 1.11, 8.97], [1.93, 1.11, 11.32], [0.01, 2.22, 12.1], [-0.0, 2.22, 14.45], [0.0, 0.0, 15.23], [0.0, 0.0, 17.58], [1.92, 1.11, 18.37], [1.92, 1.11, 20.72], [0.0, 2.22, 21.5], [0.0, 2.22, 23.85], [0.0, 0.0, 24.64], [5.75, 9.97, 26.99], [1.9, 1.11, 27.76], [1.9, 1.09, 30.12], [-0.03, 2.24, 30.96], [0.01, 0.01, 6.72], [-1.91, 3.33, 8.22], [0.01, 4.44, 8.97], [0.01, 4.44, 11.32], [-1.91, 5.55, 12.1], [-1.92, 5.54, 14.45], [-1.92, 3.33, 15.23], [-1.92, 3.33, 17.58], [-0.0, 4.43, 18.37], [-0.0, 4.43, 20.72], [-1.92, 5.54, 21.5], [-1.92, 5.54, 23.85], [-1.92, 3.33, 24.64], [-1.92, 3.33, 26.99], [0.0, 4.43, 27.77], [-0.01, 4.47, 30.12], [-1.93, 5.6, 30.94], [-1.91, 3.33, 6.72], [-3.83, 6.66, 8.22], [-1.91, 7.76, 8.97], [-1.91, 7.76, 11.32], [-3.83, 8.87, 12.1], [-3.84, 8.87, 14.45], [-3.84, 6.65, 15.23], [-3.84, 6.65, 17.58], [-1.92, 7.76, 18.37], [-1.92, 7.76, 20.72], [-3.84, 8.87, 21.5], [-3.84, 8.87, 23.85], [-3.84, 6.65, 24.64], [7.66, 6.63, 26.98], [-1.93, 7.76, 27.67], [-1.94, 7.75, 29.98], [-3.79, 8.83, 30.94], [-3.83, 6.66, 6.72], [3.85, 0.0, 8.22], [5.77, 1.11, 8.97], [5.77, 1.11, 11.32], [3.85, 2.22, 12.1], [3.84, 2.22, 14.45], [-1.92, 9.98, 15.23], [-1.92, 9.98, 17.58], [5.76, 1.11, 18.37], [5.76, 1.11, 20.72], [3.84, 2.22, 21.5], [3.84, 2.22, 23.85], [3.84, 0.0, 24.64], [3.83, 0.02, 26.98], [5.75, 1.11, 27.77], [5.72, 1.09, 30.13], [3.79, 2.17, 31.01], [3.85, 0.01, 6.72], [1.93, 3.33, 8.22], [3.85, 4.44, 8.97], [3.85, 4.44, 11.32], [1.93, 5.55, 12.1], [1.92, 5.54, 14.45], [1.92, 3.33, 15.23], [1.92, 3.33, 17.58], [3.84, 4.43, 18.37], [3.84, 4.43, 20.72], [1.92, 5.54, 21.5], [1.92, 5.54, 23.85], [1.92, 3.33, 24.64], [1.93, 3.33, 26.99], [3.84, 4.43, 27.8], [3.83, 4.43, 30.17], [1.89, 5.59, 31.0], [1.93, 3.33, 6.72], [0.01, 6.66, 8.22], [1.93, 7.76, 8.97], [1.93, 7.76, 11.32], [0.01, 8.87, 12.1], [-0.0, 8.87, 14.45], [0.0, 6.65, 15.23], [0.0, 6.65, 17.58], [1.92, 7.76, 18.37], [1.92, 7.76, 20.72], [0.0, 8.87, 21.5], [0.0, 8.87, 23.85], [0.0, 6.65, 24.64], [0.01, 6.64, 26.98], [1.93, 7.77, 27.76], [1.9, 7.78, 30.11], [-0.08, 8.83, 30.94], [0.01, 6.66, 6.72], [7.69, 0.0, 8.22], [9.61, 1.11, 8.97], [9.61, 1.11, 11.32], [7.69, 2.22, 12.1], [7.68, 2.22, 14.45], [7.68, 0.0, 15.23], [7.68, 0.0, 17.58], [9.6, 1.11, 18.37], [9.6, 1.11, 20.72], [7.68, 2.22, 21.5], [7.68, 2.22, 23.85], [7.68, 0.0, 24.64], [7.67, 0.01, 26.99], [9.6, 1.11, 27.75], [9.59, 1.11, 30.11], [7.66, 2.19, 30.97], [7.69, 0.01, 6.72], [5.77, 3.33, 8.22], [7.69, 4.44, 8.97], [7.69, 4.44, 11.32], [5.77, 5.55, 12.1], [5.76, 5.54, 14.45], [5.76, 3.33, 15.23], [5.76, 3.33, 17.58], [7.68, 4.43, 18.37], [7.68, 4.43, 20.72], [5.76, 5.54, 21.5], [5.76, 5.54, 23.85], [5.76, 3.33, 24.64], [5.75, 3.33, 26.99], [7.68, 4.42, 27.76], [7.69, 4.43, 30.12], [5.81, 5.53, 31.01], [5.77, 3.33, 6.72], [3.85, 6.66, 8.22], [5.77, 7.76, 8.97], [5.77, 7.76, 11.32], [3.85, 8.87, 12.1], [3.84, 8.87, 14.45], [3.84, 6.65, 15.23], [3.84, 6.65, 17.58], [5.76, 7.76, 18.37], [5.76, 7.76, 20.72], [3.84, 8.87, 21.5], [3.84, 8.87, 23.85], [3.84, 6.65, 24.64], [3.83, 6.64, 26.99], [5.74, 7.75, 27.77], [5.78, 7.74, 30.13], [3.85, 8.87, 30.97], [3.85, 6.66, 6.72], [8.03, 5.78, 43.68], [5.55, 6.26, 40.25], [7.95, 5.79, 36.65], [3.9, 6.64, 33.16], [3.91, 4.36, 43.68], [1.44, 4.83, 40.25], [3.91, 4.38, 36.88], [1.87, 3.41, 33.17], [7.21, 1.51, 43.68], [4.73, 1.98, 40.25], [7.24, 1.54, 36.86], [5.7, 3.25, 33.17], [-0.2, 2.93, 43.68], [8.85, 3.41, 40.25], [-0.2, 2.89, 36.85], [-2.0, 3.52, 33.16], [3.09, 0.08, 43.68], [0.62, 0.55, 40.25], [3.17, 0.19, 36.57], [-5.59, 9.95, 33.12], [0.62, 7.21, 43.68], [-1.85, 7.68, 40.25], [0.64, 7.1, 36.55], [-1.94, 7.74, 33.23], [4.74, 8.63, 43.68], [2.26, 9.11, 40.25], [4.71, 8.66, 36.86], [1.76, 9.81, 33.15]], "relaxed_positions_A": [[0.01, 0.0, 8.22], [1.93, 1.11, 8.97], [1.93, 1.11, 11.32], [0.01, 2.22, 12.1], [0.0, 2.22, 14.45], [0.0, 0.0, 15.23], [0.0, 0.0, 17.58], [1.92, 1.11, 18.37], [1.92, 1.11, 20.72], [0.0, 2.22, 21.5], [0.0, 2.22, 23.85], [0.0, 0.0, 24.64], [5.76, 9.97, 27.0], [1.91, 1.11, 27.78], [1.92, 1.08, 30.14], [-0.01, 2.23, 30.95], [0.01, 0.01, 6.72], [-1.91, 3.33, 8.22], [0.01, 4.44, 8.97], [0.01, 4.44, 11.32], [-1.91, 5.55, 12.1], [-1.92, 5.54, 14.45], [-1.92, 3.33, 15.23], [-1.92, 3.33, 17.58], [0.0, 4.43, 18.37], [0.0, 4.43, 20.72], [-1.92, 5.54, 21.5], [-1.92, 5.54, 23.85], [-1.92, 3.33, 24.64], [-1.92, 3.33, 27.0], [0.01, 4.43, 27.79], [-0.0, 4.47, 30.14], [-1.92, 5.6, 30.95], [-1.91, 3.33, 6.72], [-3.83, 6.66, 8.22], [-1.91, 7.76, 8.97], [-1.91, 7.76, 11.32], [-3.83, 8.87, 12.1], [-3.84, 8.87, 14.45], [-3.84, 6.65, 15.23], [-3.84, 6.65, 17.58], [-1.92, 7.76, 18.37], [-1.92, 7.76, 20.72], [-3.84, 8.87, 21.5], [-3.84, 8.87, 23.85], [-3.84, 6.65, 24.64], [7.67, 6.64, 26.99], [-1.92, 7.76, 27.7], [-1.92, 7.75, 30.01], [-3.79, 8.83, 30.95], [-3.83, 6.66, 6.72], [3.85, 0.0, 8.22], [5.77, 1.11, 8.97], [5.77, 1.11, 11.32], [3.85, 2.22, 12.1], [3.84, 2.22, 14.45], [-1.92, 9.98, 15.23], [-1.92, 9.98, 17.58], [5.76, 1.11, 18.37], [5.76, 1.11, 20.72], [3.84, 2.22, 21.5], [3.84, 2.22, 23.85], [3.84, 0.0, 24.64], [3.83, 0.02, 26.99], [5.76, 1.12, 27.78], [5.72, 1.08, 30.14], [3.81, 2.19, 31.0], [3.85, 0.01, 6.72], [1.93, 3.33, 8.22], [3.85, 4.44, 8.97], [3.85, 4.44, 11.32], [1.93, 5.55, 12.1], [1.92, 5.54, 14.45], [1.92, 3.33, 15.23], [1.92, 3.33, 17.58], [3.84, 4.43, 18.37], [3.84, 4.43, 20.72], [1.92, 5.54, 21.5], [1.92, 5.54, 23.85], [1.92, 3.33, 24.64], [1.92, 3.32, 26.99], [3.84, 4.43, 27.79], [3.84, 4.43, 30.15], [1.91, 5.57, 31.0], [1.93, 3.33, 6.72], [0.01, 6.66, 8.22], [1.93, 7.76, 8.97], [1.93, 7.76, 11.32], [0.01, 8.87, 12.1], [0.0, 8.87, 14.45], [0.0, 6.65, 15.23], [0.0, 6.65, 17.58], [1.92, 7.76, 18.37], [1.92, 7.76, 20.72], [0.0, 8.87, 21.5], [0.0, 8.87, 23.85], [0.0, 6.65, 24.64], [0.02, 6.64, 26.99], [1.93, 7.76, 27.78], [1.9, 7.77, 30.14], [-0.06, 8.83, 30.95], [0.01, 6.66, 6.72], [7.69, 0.0, 8.22], [9.61, 1.11, 8.97], [9.61, 1.11, 11.32], [7.69, 2.22, 12.1], [7.68, 2.22, 14.45], [7.68, 0.0, 15.23], [7.68, 0.0, 17.58], [9.6, 1.11, 18.37], [9.6, 1.11, 20.72], [7.68, 2.22, 21.5], [7.68, 2.22, 23.85], [7.68, 0.0, 24.64], [7.67, 0.0, 26.99], [9.6, 1.11, 27.76], [9.6, 1.1, 30.12], [7.67, 2.19, 30.94], [7.69, 0.01, 6.72], [5.77, 3.33, 8.22], [7.69, 4.44, 8.97], [7.69, 4.44, 11.32], [5.77, 5.55, 12.1], [5.76, 5.54, 14.45], [5.76, 3.33, 15.23], [5.76, 3.33, 17.58], [7.68, 4.43, 18.37], [7.68, 4.43, 20.72], [5.76, 5.54, 21.5], [5.76, 5.54, 23.85], [5.76, 3.33, 24.64], [5.75, 3.33, 26.99], [7.68, 4.42, 27.78], [7.7, 4.44, 30.14], [5.79, 5.52, 31.0], [5.77, 3.33, 6.72], [3.85, 6.66, 8.22], [5.77, 7.76, 8.97], [5.77, 7.76, 11.32], [3.85, 8.87, 12.1], [3.84, 8.87, 14.45], [3.84, 6.65, 15.23], [3.84, 6.65, 17.58], [5.76, 7.76, 18.37], [5.76, 7.76, 20.72], [3.84, 8.87, 21.5], [3.84, 8.87, 23.85], [3.84, 6.65, 24.64], [3.84, 6.64, 26.99], [5.75, 7.75, 27.79], [5.8, 7.73, 30.14], [3.86, 8.86, 30.94], [3.85, 6.66, 6.72], [8.0, 5.81, 43.83], [5.53, 6.28, 40.41], [7.91, 5.82, 36.71], [3.9, 6.64, 33.13], [3.89, 4.39, 43.83], [1.41, 4.86, 40.41], [3.89, 4.4, 36.95], [1.89, 3.37, 33.13], [7.18, 1.54, 43.83], [4.7, 2.01, 40.41], [7.24, 1.57, 36.9], [5.73, 3.26, 33.13], [-0.23, 2.96, 43.83], [8.82, 3.43, 40.41], [-0.24, 2.92, 36.9], [-1.98, 3.49, 33.1], [3.06, 0.11, 43.83], [0.59, 0.58, 40.41], [3.08, 0.22, 36.72], [-5.59, 9.93, 33.1], [0.6, 7.24, 43.83], [-1.88, 7.71, 40.41], [0.65, 7.18, 36.69], [-1.92, 7.75, 33.25], [4.71, 8.66, 43.83], [2.24, 9.14, 40.41], [4.67, 8.71, 36.9], [1.82, 9.83, 33.07]], "largest_force_eV_per_A": 0.061}, "notes_on_the_results": {"warnings": ["Alone, the slab of Si has states deep in its gap, as a face that isn't fully reconstructed does. Its bare levels, the dipole and the work may therefore be far from a real surface's, and so may the line-up where the crystals hardly bond.", "The joined cell has rearranged, moving an atom of Sr in Sr by 1.7 Å, and another search could end elsewhere."]}, "run_times": ["structure search with the learned potential PET-MAD and D3 (181 atoms): 397 s on 16 vCPUs (Intel Xeon).", "r²SCAN+rVV10 potentials and edges of a bulk crystal in our DFT code (2 atoms): 5 s on 16 vCPUs (Intel Xeon).", "HSE06 band edges of a bulk crystal in our DFT code (2 atoms): 6 s on 16 vCPUs (Intel Xeon).", "r²SCAN+rVV10 relaxation of a slab in our DFT code, 2 runs (28 to 181 atoms): 70 to 3,195 s each on 16 vCPUs (Intel Xeon).", "r²SCAN+rVV10 single point of a slab in our DFT code (181 atoms): 1,085 s on 60 vCPUs (Intel Xeon).", "r²SCAN+rVV10 relaxation of a slab in our DFT code (153 atoms): 112 s on 16 vCPUs (Intel Xeon).", "r²SCAN+rVV10 single point of a slab in our DFT code (153 atoms): 179 s on 16 vCPUs (Intel Xeon).", "r²SCAN+rVV10 single point of a slab in our DFT code (28 atoms): 96 s on 16 vCPUs (Intel Xeon).", "a step, with no result as it stopped with an error, 2 runs: 339 to 747 s each on 16 vCPUs (AMD EPYC, Intel Xeon)."]}